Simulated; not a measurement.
{"material": "P4₂/mnm GeO₂(100) on Ima2 Ca₂Al₂O₅(010)", "family": "junctions of semiconductors and insulators", "design": {"substrate": "Ca2Al2O5", "film": "GeO2", "fit": 1}, "method": "One abrupt interface between two stoichiometric slabs in vacuum, at 0 K, with the film strained to the substrate. Indices are on the axes of each space group's standard setting. Each crystal was relaxed beforehand in r²SCAN+rVV10 in VASP. The learned potential PET-MAD ranked its faces and endings, and with D3 chose the arrangement, and but for magnetic metals and some other magnets set the film's thinning and inner displacements and each slab's far face, which DFT holds as they are. r²SCAN+rVV10 in our DFT code (PAW, 480 eV, dipole correction) relaxed up to 6 Å on each side of the interface, and the same atoms of each slab alone, for up to three pairs of endings. The values are those of the pair with the highest work of separation less the cost of its two cuts, which is the potential's less what the bare slabs gain in DFT. Band edges are those of the unstrained bulk crystals in HSE06, plus any spin–orbit shift from r²SCAN in VASP, lined up by the atoms' potentials in each slab's middle, and followed to the interface along any field there.", "check_against_measurements": {"summary": "The valence offsets were compared with published measurements on 103 pairs, whatever face was measured, and the conduction offsets on 40, many of them derived from measured gaps. They were 0.91 and 0.93 eV off (root mean square). Half of the valence offsets were within 0.38 eV, but 19 missed by over 1 eV, and the worst by 3.9 eV. Sorted afterwards, those with a face that is said to be made neutral by a partly filled plane, or with a warning of a field, did no better than predicting no change, and those with a gap of over 6 eV were about 1.2 eV off. The work and the dipole are unchecked. About a fifth of the library was added after this comparison: most of its magnets, ordered alloys and semimetals, every crystal of over 24 atoms, and those with Pr, Nd or a noble gas.", "properties": {"valence offset": {"bar": "missed, with a mean error in a change of 0.92 eV, against a bar of 0.35 and 1.76 for predicting no change", "least_change_taken_as_resolved": "0.95 eV"}, "conduction offset": {"bar": "missed, with a mean error in a change of 0.70 eV, against a bar of 0.35 and 1.42 for predicting no change", "least_change_taken_as_resolved": "0.95 eV"}}}, "known_limit": "Our DFT code often warns that a k-mesh, which is shifted off Γ, lacks the crystal's symmetry. For 107 bulk crystals with that warning, the HSE06 gaps were within 0.1 eV of VASP's. Its effect on the slabs is untested.", "warnings": ["Nothing tests how far the two crystals would react in time, or whether this interface could be grown. Other faces, endings or oxygen contents can give very different values."], "caution": "Some of these results are doubtful; see the notes after them.", "substrate": {"formula": "Ca2Al2O5", "space_group": "Ima2", "lattice_lengths_A": [14.377, 5.391, 5.214], "face": "(010)", "cells_in_the_ending": 1, "outer_planes_before_relaxing": "O₂, O at 0.6 Å, Ca₂AlO₂ at 1.1 Å, Ca₂Al₂O₂ at 1.5 Å (the cut goes through a plane of O₄, and leaves it partly filled, with O₂)", "on_the_relaxed_bare_face": "each element's outermost atom lies at a depth of 0.0 Å for O, 0.7 Å for Al and 0.8 Å for Ca", "hse06_gap_eV": 5.29, "r2scan_rvv10_gap_without_spin_orbit_coupling_eV": 4.25, "spin_orbit_coupling_included": false, "bare_ionisation_energy_eV": 7.15, "bare_electron_affinity_eV": 1.86}, "film": {"formula": "GeO2", "space_group": "P4_2/mnm", "lattice_lengths_A": [4.4, 4.4, 2.875], "face": "(100)", "cells_in_the_ending": 1, "outer_planes_before_relaxing": "O, Ge at 0.9 Å, O at 1.7 Å, O at 2.2 Å", "on_the_relaxed_bare_face": "each element's outermost atom lies at a depth of 0.0 Å for O and 0.9 Å for Ge", "note": "The lattice lengths are the unstrained crystal's, and the bare levels the strained film's.", "hse06_gap_eV": 3.75, "r2scan_rvv10_gap_without_spin_orbit_coupling_eV": 2.51, "spin_orbit_coupling_included": true, "bare_ionisation_energy_eV": 9.37, "bare_electron_affinity_eV": 5.62}, "fit": "6 cells of GeO₂(100) on 1 of Ca₂Al₂O₅(010), with [01-1] along [001], in 75.0 Å² and 270 atoms; the film is strained by +3.1% and −4.2% in the plane and +0.7% along its normal", "values": {"valence_offset_eV": -1.7, "conduction_offset_eV": -3.24, "work_of_separation_J_per_m2": 2.08, "shortest_distance_across_A": 1.77, "interface_dipole_eV": 0.52, "alignment": "staggered (type II), with the lower conduction edge in GeO₂ and the higher valence edge in Ca₂Al₂O₅"}, "standard_errors": {}, "definitions": {"valence_offset_eV": "The film's valence edge less the substrate's.", "conduction_offset_eV": "The film's conduction edge less the substrate's.", "work_of_separation_J_per_m2": "The energy to part the interface into two relaxed slabs, with the film still strained.", "shortest_distance_across_A": "The shortest distance between an atom of the substrate and one of the film.", "interface_dipole_eV": "How far joining raises the film's levels against the substrate's, from where a common vacuum level puts them."}, "search": ["the learned potential PET-MAD, with D3's dispersion, relaxed 32 placings, and has a work of separation of 2.15 J/m² for this one", "Ca₂Al₂O₅ ends, before relaxing and in one cell of its face, in O₂, O at 0.6 Å, Ca₂AlO₂ at 1.1 Å, Ca₂Al₂O₂ at 1.5 Å (the cut goes through a plane of O₄, and leaves it partly filled, with O₂)", "GeO₂ ends, before relaxing and in one cell of its face, in O, Ge at 0.9 Å, O at 1.7 Å, O at 2.2 Å"], "other_endings": [], "bonding": "shortest distance across 1.77 Å (Ge–O, the film's atom first); contacts within 1.17 times their covalent radii and 0.7 Å of both atoms' shortest: Ge–O 4.0 per nm² at 1.77–1.88 Å, O–Al 4.0 per nm² at 1.86–1.98 Å, O–Ca 4.0 per nm² at 2.16–2.54 Å", "structure": {"cell_A": [[5.214, 0.0, 0.0], [0.0, 14.377, 0.0], [0.0, 0.0, 50.4]], "symbols": "O O O Al O O Ca Ca Al Al Ca Ca O O Al O O O O O O Al O O Ca Ca Al Al Ca Ca O O Al O O O O O O Al O O Ca Ca Al Al Ca Ca O O Al O O O O O O Al O O Ca Ca Al Al Ca Ca O O Al O O O O O O Al O O Ca Ca Al Al Ca Ca O O Al O O O O O O Al O O Ca Ca Al Al Ca Ca O O Al O O O O O O Al O O Ca Ca Al Al Ca Ca O O Al O O O O Ge O O Ge O O Ge O O Ge O O Ge O O Ge O O Ge O O Ge O O Ge O O Ge O O Ge O O Ge O O Ge O O Ge O O Ge O O Ge O O Ge O O Ge O O Ge O O Ge O O Ge O O Ge O O Ge O O Ge O O Ge O O Ge O O Ge O O Ge O O Ge O O Ge O O Ge O O Ge O O Ge O O Ge O O Ge O O Ge O O Ge O O Ge O O Ge O O Ge O O Ge O O Ge O O Ge O O Ge O O Ge O O Ge O O Ge O O Ge O", "substrate_atoms": 126, "positions_from_the_learned_potential_A": [[1.18, 7.24, 7.04], [1.18, 14.33, 7.04], [0.65, 10.78, 7.39], [2.28, 10.78, 7.82], [2.86, 2.01, 7.79], [2.86, 5.18, 7.78], [5.21, 1.57, 7.92], [5.21, 5.62, 7.9], [2.47, 0.21, 8.21], [2.47, 6.98, 8.21], [5.21, 12.74, 8.13], [5.21, 8.82, 8.13], [2.88, 12.31, 8.32], [2.88, 9.24, 8.31], [2.48, 3.6, 8.44], [0.7, 3.6, 8.79], [1.39, 6.95, 9.62], [1.39, 0.23, 9.62], [3.99, 0.14, 9.31], [3.99, 7.04, 9.31], [3.28, 3.6, 10.03], [5.03, 3.6, 10.37], [0.16, 9.21, 10.48], [0.16, 12.36, 10.48], [2.64, 8.73, 10.63], [2.64, 12.84, 10.63], [0.06, 7.2, 10.8], [0.06, 14.37, 10.8], [2.65, 5.6, 10.97], [2.65, 1.59, 10.97], [0.1, 5.14, 11.12], [0.1, 2.05, 11.11], [5.03, 10.78, 11.17], [3.26, 10.78, 11.52], [3.93, 14.23, 12.09], [3.93, 7.34, 12.09], [1.33, 7.34, 12.2], [1.33, 14.23, 12.2], [0.65, 10.78, 12.76], [2.4, 10.78, 13.09], [2.73, 2.03, 13.2], [2.73, 5.16, 13.2], [0.02, 1.54, 13.36], [0.02, 5.64, 13.36], [2.66, 14.38, 13.49], [2.66, 7.19, 13.49], [0.02, 12.83, 13.62], [0.02, 8.73, 13.62], [2.73, 12.35, 13.79], [2.73, 9.22, 13.79], [2.4, 3.59, 13.89], [0.65, 3.59, 14.22], [1.35, 7.04, 14.83], [1.35, 0.15, 14.83], [3.95, 0.15, 14.85], [3.95, 7.04, 14.85], [3.25, 3.59, 15.45], [5.01, 3.59, 15.79], [0.13, 9.22, 15.89], [0.13, 12.35, 15.89], [2.62, 8.73, 16.06], [2.62, 12.83, 16.06], [0.05, 7.19, 16.19], [0.05, 14.38, 16.19], [2.62, 5.64, 16.32], [2.62, 1.54, 16.32], [0.13, 5.16, 16.48], [0.13, 2.03, 16.48], [5.01, 10.78, 16.59], [3.25, 10.78, 16.92], [3.95, 14.23, 17.52], [3.95, 7.33, 17.52], [1.35, 7.33, 17.55], [1.35, 14.23, 17.55], [0.65, 10.78, 18.15], [2.4, 10.78, 18.48], [2.73, 2.03, 18.59], [2.73, 5.16, 18.59], [0.02, 1.54, 18.75], [0.02, 5.64, 18.75], [2.66, 14.38, 18.88], [2.66, 7.19, 18.88], [0.02, 12.83, 19.01], [0.02, 8.73, 19.01], [2.73, 12.35, 19.18], [2.73, 9.22, 19.18], [2.4, 3.59, 19.28], [0.65, 3.59, 19.62], [1.34, 7.11, 20.15], [1.34, 0.12, 20.15], [3.92, 0.04, 20.21], [3.92, 7.13, 20.19], [3.28, 3.59, 20.85], [5.1, 3.58, 21.32], [0.03, 9.24, 21.32], [0.16, 12.38, 21.26], [2.66, 8.8, 21.53], [2.61, 12.8, 21.43], [0.03, 7.15, 21.47], [0.05, 14.37, 21.49], [2.63, 5.64, 21.61], [2.65, 1.55, 21.55], [5.21, 5.33, 21.55], [5.15, 1.81, 21.6], [5.04, 10.83, 21.99], [3.36, 10.97, 22.55], [3.96, 14.17, 22.98], [3.96, 7.19, 22.88], [1.35, 7.29, 22.79], [1.4, 14.27, 22.82], [0.82, 10.81, 23.44], [2.44, 10.68, 24.15], [2.93, 2.03, 23.89], [2.71, 5.18, 24.14], [5.15, 1.67, 23.93], [5.21, 5.59, 23.91], [2.61, 0.2, 24.16], [2.59, 7.19, 24.17], [0.13, 12.84, 24.16], [5.2, 8.76, 24.13], [2.74, 12.22, 25.03], [2.94, 9.03, 24.23], [2.11, 3.54, 24.29], [0.76, 3.58, 23.16], [1.09, 7.24, 25.33], [1.11, 0.28, 25.27], [2.37, 11.92, 43.36], [1.06, 12.83, 42.4], [1.01, 11.07, 41.63], [1.95, 13.49, 40.97], [3.56, 12.82, 40.17], [5.13, 12.12, 39.34], [2.53, 12.12, 38.79], [0.95, 12.83, 37.96], [1.14, 11.16, 37.1], [2.0, 13.55, 36.59], [3.56, 12.83, 35.74], [5.12, 12.1, 34.89], [2.51, 12.1, 34.38], [0.95, 12.83, 33.53], [1.14, 11.16, 32.67], [2.0, 13.55, 32.16], [3.56, 12.83, 31.31], [5.13, 12.13, 30.47], [2.54, 12.13, 29.91], [0.95, 12.85, 29.09], [1.08, 11.13, 28.39], [1.97, 13.46, 27.61], [3.5, 12.77, 26.67], [5.1, 12.02, 26.13], [0.63, 14.32, 43.36], [4.54, 0.84, 42.4], [4.49, 13.46, 41.63], [0.21, 1.51, 40.97], [1.82, 0.84, 40.17], [3.39, 0.14, 39.34], [0.79, 0.13, 38.79], [4.43, 0.85, 37.96], [4.61, 13.55, 37.1], [0.27, 1.57, 36.59], [1.82, 0.85, 35.74], [3.38, 0.12, 34.89], [0.77, 0.12, 34.38], [4.43, 0.85, 33.53], [4.61, 13.55, 32.67], [0.27, 1.57, 32.16], [1.82, 0.85, 31.31], [3.38, 0.14, 30.45], [0.79, 0.17, 29.86], [4.4, 0.8, 29.02], [4.57, 13.52, 28.21], [0.19, 1.57, 27.57], [1.81, 0.77, 26.81], [3.47, 0.14, 25.88], [2.37, 4.74, 43.36], [1.06, 5.64, 42.4], [1.01, 3.88, 41.63], [1.95, 6.3, 40.97], [3.56, 5.64, 40.17], [5.13, 4.93, 39.34], [2.53, 4.93, 38.79], [0.95, 5.64, 37.96], [1.14, 3.97, 37.1], [2.0, 6.36, 36.59], [3.56, 5.64, 35.74], [5.12, 4.92, 34.89], [2.51, 4.92, 34.38], [0.95, 5.64, 33.53], [1.14, 3.97, 32.67], [2.0, 6.36, 32.16], [3.56, 5.64, 31.31], [5.14, 4.93, 30.48], [2.55, 4.92, 29.94], [1.0, 5.67, 29.15], [1.09, 3.96, 28.36], [1.98, 6.27, 27.67], [3.63, 5.7, 26.95], [4.88, 4.77, 25.98], [4.1, 2.34, 43.36], [2.8, 3.24, 42.4], [2.75, 1.48, 41.63], [3.69, 3.91, 40.97], [0.08, 3.24, 40.17], [1.65, 2.53, 39.34], [4.26, 2.53, 38.79], [2.69, 3.24, 37.96], [2.87, 1.57, 37.1], [3.74, 3.97, 36.59], [0.09, 3.24, 35.74], [1.64, 2.52, 34.89], [4.25, 2.52, 34.38], [2.69, 3.24, 33.53], [2.87, 1.57, 32.67], [3.74, 3.97, 32.16], [0.09, 3.24, 31.31], [1.66, 2.53, 30.47], [4.27, 2.51, 29.87], [2.7, 3.22, 29.12], [2.8, 1.54, 28.18], [3.62, 3.9, 27.69], [0.13, 3.36, 27.0], [1.4, 2.85, 25.83], [0.63, 7.13, 43.36], [4.54, 8.03, 42.4], [4.49, 6.27, 41.63], [0.21, 8.7, 40.97], [1.82, 8.03, 40.17], [3.39, 7.33, 39.34], [0.79, 7.32, 38.79], [4.43, 8.03, 37.96], [4.61, 6.36, 37.1], [0.27, 8.76, 36.59], [1.82, 8.03, 35.74], [3.38, 7.31, 34.89], [0.77, 7.31, 34.38], [4.43, 8.03, 33.53], [4.61, 6.36, 32.67], [0.27, 8.76, 32.16], [1.82, 8.03, 31.31], [3.38, 7.32, 30.46], [0.79, 7.34, 29.92], [4.39, 8.03, 29.09], [4.62, 6.32, 28.31], [0.13, 8.7, 27.67], [1.76, 8.03, 26.77], [3.47, 7.17, 25.92], [4.1, 9.53, 43.36], [2.8, 10.43, 42.4], [2.75, 8.67, 41.63], [3.69, 11.1, 40.97], [0.08, 10.43, 40.17], [1.65, 9.72, 39.34], [4.26, 9.72, 38.79], [2.69, 10.43, 37.96], [2.87, 8.76, 37.1], [3.74, 11.16, 36.59], [0.09, 10.43, 35.74], [1.64, 9.71, 34.89], [4.25, 9.71, 34.38], [2.69, 10.43, 33.53], [2.87, 8.76, 32.67], [3.74, 11.16, 32.16], [0.09, 10.43, 31.31], [1.65, 9.71, 30.48], [4.25, 9.72, 29.9], [2.68, 10.42, 29.11], [2.77, 8.7, 28.22], [3.59, 11.04, 27.62], [0.11, 10.5, 27.06], [1.33, 9.78, 25.96]], "relaxed_positions_A": [[1.18, 7.24, 7.04], [1.18, 14.33, 7.04], [0.65, 10.78, 7.39], [2.28, 10.78, 7.82], [2.86, 2.01, 7.79], [2.86, 5.18, 7.78], [5.21, 1.57, 7.92], [5.21, 5.62, 7.9], [2.47, 0.21, 8.21], [2.47, 6.98, 8.21], [5.21, 12.74, 8.13], [5.21, 8.82, 8.13], [2.88, 12.31, 8.32], [2.88, 9.24, 8.31], [2.48, 3.6, 8.44], [0.7, 3.6, 8.79], [1.39, 6.95, 9.62], [1.39, 0.23, 9.62], [3.99, 0.14, 9.31], [3.99, 7.04, 9.31], [3.28, 3.6, 10.03], [5.03, 3.6, 10.37], [0.16, 9.21, 10.48], [0.16, 12.36, 10.48], [2.64, 8.73, 10.63], [2.64, 12.84, 10.63], [0.06, 7.2, 10.8], [0.06, 14.37, 10.8], [2.65, 5.6, 10.97], [2.65, 1.59, 10.97], [0.1, 5.14, 11.12], [0.1, 2.05, 11.11], [5.03, 10.78, 11.17], [3.26, 10.78, 11.52], [3.93, 14.23, 12.09], [3.93, 7.34, 12.09], [1.33, 7.34, 12.2], [1.33, 14.23, 12.2], [0.65, 10.78, 12.76], [2.4, 10.78, 13.09], [2.73, 2.03, 13.2], [2.73, 5.16, 13.2], [0.02, 1.54, 13.36], [0.02, 5.64, 13.36], [2.66, 14.38, 13.49], [2.66, 7.19, 13.49], [0.02, 12.83, 13.62], [0.02, 8.73, 13.62], [2.73, 12.35, 13.79], [2.73, 9.22, 13.79], [2.4, 3.59, 13.89], [0.65, 3.59, 14.22], [1.35, 7.04, 14.83], [1.35, 0.15, 14.83], [3.95, 0.15, 14.85], [3.95, 7.04, 14.85], [3.25, 3.59, 15.45], [5.01, 3.59, 15.79], [0.13, 9.22, 15.89], [0.13, 12.35, 15.89], [2.62, 8.73, 16.06], [2.62, 12.83, 16.06], [0.05, 7.19, 16.19], [0.05, 14.38, 16.19], [2.62, 5.64, 16.32], [2.62, 1.54, 16.32], [0.13, 5.16, 16.48], [0.13, 2.03, 16.48], [5.01, 10.78, 16.59], [3.25, 10.78, 16.92], [3.95, 14.23, 17.52], [3.95, 7.33, 17.52], [1.35, 7.33, 17.55], [1.35, 14.23, 17.55], [0.65, 10.78, 18.15], [2.4, 10.78, 18.48], [2.73, 2.03, 18.59], [2.73, 5.16, 18.59], [0.02, 1.54, 18.75], [0.02, 5.64, 18.75], [2.66, 14.38, 18.88], [2.66, 7.19, 18.88], [0.02, 12.83, 19.01], [0.02, 8.73, 19.01], [2.73, 12.35, 19.18], [2.73, 9.22, 19.18], [2.4, 3.59, 19.28], [0.65, 3.59, 19.62], [1.34, 7.11, 20.17], [1.34, 0.12, 20.16], [3.92, 0.05, 20.23], [3.92, 7.13, 20.22], [3.26, 3.6, 20.86], [5.09, 3.58, 21.3], [0.03, 9.23, 21.36], [0.16, 12.38, 21.29], [2.66, 8.8, 21.51], [2.62, 12.8, 21.43], [0.04, 7.14, 21.49], [0.05, 14.37, 21.49], [2.64, 5.65, 21.61], [2.66, 1.55, 21.56], [5.21, 5.31, 21.59], [5.15, 1.83, 21.63], [5.03, 10.83, 22.01], [3.35, 10.97, 22.57], [3.97, 14.17, 23.01], [3.96, 7.18, 22.92], [1.36, 7.27, 22.83], [1.41, 14.27, 22.84], [0.81, 10.81, 23.48], [2.44, 10.69, 24.16], [2.94, 2.04, 23.93], [2.74, 5.18, 24.27], [5.15, 1.67, 23.93], [5.22, 5.58, 23.94], [2.62, 0.2, 24.18], [2.59, 7.2, 24.2], [0.14, 12.85, 24.17], [5.2, 8.76, 24.13], [2.74, 12.22, 25.07], [2.95, 9.04, 24.28], [2.13, 3.54, 24.35], [0.77, 3.59, 23.26], [1.08, 7.25, 25.36], [1.11, 0.28, 25.29], [2.36, 11.94, 43.38], [1.06, 12.84, 42.43], [1.01, 11.08, 41.65], [1.94, 13.51, 40.99], [3.56, 12.84, 40.19], [5.12, 12.13, 39.36], [2.52, 12.13, 38.81], [0.95, 12.84, 37.98], [1.13, 11.17, 37.13], [2.0, 13.57, 36.61], [3.56, 12.84, 35.76], [5.11, 12.12, 34.91], [2.51, 12.12, 34.4], [0.95, 12.84, 33.55], [1.13, 11.17, 32.69], [2.0, 13.57, 32.18], [3.56, 12.84, 31.33], [5.13, 12.15, 30.51], [2.53, 12.15, 29.94], [0.94, 12.88, 29.11], [1.08, 11.15, 28.42], [1.97, 13.49, 27.64], [3.49, 12.79, 26.69], [5.1, 12.04, 26.16], [0.62, 14.33, 43.38], [4.54, 0.86, 42.43], [4.48, 13.48, 41.65], [0.21, 1.53, 40.99], [1.82, 0.86, 40.19], [3.39, 0.15, 39.36], [0.78, 0.15, 38.81], [4.43, 0.86, 37.98], [4.61, 13.57, 37.13], [0.26, 1.58, 36.61], [1.82, 0.86, 35.76], [3.38, 0.14, 34.91], [0.77, 0.14, 34.4], [4.43, 0.86, 33.55], [4.61, 13.57, 32.69], [0.26, 1.58, 32.18], [1.82, 0.86, 31.33], [3.38, 0.15, 30.48], [0.78, 0.19, 29.9], [4.38, 0.82, 29.04], [4.56, 13.53, 28.25], [0.19, 1.58, 27.61], [1.82, 0.81, 26.82], [3.47, 0.16, 25.92], [2.36, 4.75, 43.38], [1.06, 5.65, 42.43], [1.01, 3.89, 41.65], [1.94, 6.32, 40.99], [3.56, 5.65, 40.19], [5.12, 4.94, 39.36], [2.52, 4.94, 38.81], [0.95, 5.65, 37.98], [1.13, 3.98, 37.13], [2.0, 6.38, 36.61], [3.56, 5.65, 35.76], [5.11, 4.93, 34.91], [2.51, 4.93, 34.4], [0.95, 5.65, 33.55], [1.13, 3.98, 32.69], [2.0, 6.38, 32.18], [3.56, 5.65, 31.33], [5.14, 4.94, 30.51], [2.54, 4.94, 29.97], [1.0, 5.69, 29.16], [1.08, 3.97, 28.4], [1.98, 6.28, 27.7], [3.63, 5.71, 26.96], [4.94, 4.79, 26.04], [4.1, 2.35, 43.38], [2.8, 3.25, 42.43], [2.74, 1.49, 41.65], [3.68, 3.92, 40.99], [0.08, 3.25, 40.19], [1.65, 2.55, 39.36], [4.26, 2.54, 38.81], [2.69, 3.25, 37.98], [2.87, 1.59, 37.13], [3.74, 3.98, 36.61], [0.08, 3.26, 35.76], [1.64, 2.53, 34.91], [4.24, 2.53, 34.4], [2.69, 3.25, 33.55], [2.87, 1.59, 32.69], [3.74, 3.98, 32.18], [0.08, 3.26, 31.33], [1.65, 2.54, 30.51], [4.26, 2.54, 29.9], [2.68, 3.23, 29.14], [2.79, 1.55, 28.22], [3.61, 3.91, 27.71], [0.14, 3.36, 27.04], [1.46, 2.82, 25.93], [0.62, 7.15, 43.38], [4.54, 8.05, 42.43], [4.48, 6.29, 41.65], [0.21, 8.71, 40.99], [1.82, 8.05, 40.19], [3.39, 7.34, 39.36], [0.78, 7.34, 38.81], [4.43, 8.05, 37.98], [4.61, 6.38, 37.13], [0.26, 8.77, 36.61], [1.82, 8.05, 35.76], [3.38, 7.33, 34.91], [0.77, 7.32, 34.4], [4.43, 8.05, 33.55], [4.61, 6.38, 32.69], [0.26, 8.77, 32.18], [1.82, 8.05, 31.33], [3.38, 7.34, 30.49], [0.78, 7.36, 29.96], [4.38, 8.04, 29.1], [4.61, 6.33, 28.33], [0.14, 8.72, 27.71], [1.78, 8.05, 26.79], [3.48, 7.2, 25.97], [4.1, 9.54, 43.38], [2.8, 10.44, 42.43], [2.74, 8.68, 41.65], [3.68, 11.11, 40.99], [0.08, 10.44, 40.19], [1.65, 9.74, 39.36], [4.26, 9.73, 38.81], [2.69, 10.44, 37.98], [2.87, 8.77, 37.13], [3.74, 11.17, 36.61], [0.08, 10.44, 35.76], [1.64, 9.72, 34.91], [4.24, 9.72, 34.4], [2.69, 10.44, 33.55], [2.87, 8.77, 32.69], [3.74, 11.17, 32.18], [0.08, 10.44, 31.33], [1.66, 9.73, 30.51], [4.24, 9.73, 29.93], [2.68, 10.44, 29.13], [2.76, 8.71, 28.26], [3.6, 11.06, 27.65], [0.11, 10.52, 27.08], [1.35, 9.79, 26.0]], "largest_force_eV_per_A": 0.208}, "notes_on_the_results": {"warnings": ["Ca₂Al₂O₅'s bare levels, and so the dipole, are those of its partly filled plane, and may be far from a real surface's. So may the line-up, where the crystals hardly bond.", "The joined cell has rearranged, moving an atom of O in Ca₂Al₂O₅ by 1.7 Å, and another search could end elsewhere."]}, "run_times": ["structure search with the learned potential PET-MAD and D3 (270 atoms): 1,079 s on 16 vCPUs (AMD EPYC).", "r²SCAN+rVV10 potentials and edges of a bulk crystal in our DFT code, 2 runs (6 to 18 atoms): 4 to 8 s each on 16 vCPUs (AMD EPYC).", "HSE06 band edges of a bulk crystal in our DFT code, 2 runs (6 to 18 atoms): 5 to 14 s each on 16 vCPUs (AMD EPYC).", "r²SCAN+rVV10 relaxation of a slab in our DFT code, 3 runs (126 to 270 atoms): 193 to 1,889 s each on 16 vCPUs (AMD EPYC).", "r²SCAN+rVV10 single point of a slab in our DFT code, 3 runs (126 to 270 atoms): 66 to 336 s each on 16 vCPUs (AMD EPYC, Intel Xeon)."]}